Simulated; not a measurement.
{"property": "migration barrier, by several methods", "host": "InP", "host_structure": "zinc-blende", "defect": "interstitial Ag", "charge": 1, "unpaired_electrons": 0, "definition": "The highest point of the lowest path that was found on which the guest can travel without end in at least one direction, counted from the defect's lowest form (a form is a relaxed local minimum), at a fixed charge and spin. As for diffusion in equilibrium, the path needn't pass through that form, though a guest that starts there has to get out of it first. The guest may take a host atom's site while that atom stays beside it (within 3.3 Å for the lowest form, unless the path has a lower one, and about 4.7 Å on the way, or 0.3 Å more in the larger cell). It leaves out the energy to form the defect, and any trapping at others. That path is r²SCAN's, for travel in all three dimensions. A rough first look in r²SCAN tried the charges +2, +1 and 0, and set aside +2 and 0, for which it had no lowest form that held its carriers. This one was taken as the only one left. It needn't be the stable one at a given Fermi level.", "in_every_method": "The structures are r²SCAN's, in fixed supercells on the host's r²SCAN lattice, and the other methods' values are at those. A method shares the doubts of those that it builds on. There is no zero-point, thermal or spin–orbit term, and the two functionals have no added dispersion term. The values are for supercells with no spin polarisation, and a state with opposite moments on two parts of the defect can be lower. A charged cell has a uniform background, and no correction, which would nearly cancel in a barrier.", "check_against_measurements": "The measured barriers were of guests and vacancies, mostly in silicon, all under 2.1 eV, and none of a halogen. RPA+ and CCSD(T) came no nearer than r²SCAN. The search can miss a lower form or path, which no later method would mend, and a measured barrier can include trapping or be along a harder direction.", "methods": [{"method": "r²SCAN", "program": "dft", "how": "Plane-wave PAW DFT, on the host's r²SCAN lattice, with the supercell fixed and all atoms free. Forms were relaxed from many starts and joined by climbing-image elastic bands, in r²SCAN at 420 eV, in 64 sites with 2×2×2 k-points. The search then went on from its low forms and hops in 216 sites with one mean-value k-point. In all it took 40 relaxations and 10 bands in r²SCAN. r²SCAN's barrier is from single points on the deciding structures, at 520 eV with 2×2×2 k-points. Those runs were made earlier, and aren't among the times below.", "known_error": "It missed 20 measured barriers in covalent semiconductors by 0.11 eV on average (at worst 0.75 too low).", "barrier_eV": 0.44}, {"method": "HSE06", "program": "dft", "how": "r²SCAN's value, plus the change from r²SCAN to HSE06 in self-consistent single points, in 64 sites at 520 eV with 2×2×2 k-points.", "known_error": "It missed 20 measured barriers in covalent semiconductors by 0.14 eV on average (at worst 0.76 too low).", "barrier_eV": 0.48}, {"method": "RPA+ on r²SCAN's orbitals", "program": "dft", "how": "r²SCAN's value, plus the change from r²SCAN to exact exchange with random-phase correlation and a local short-range correction, evaluated once on r²SCAN's orbitals. That is for the whole cell of 64 sites at 500 eV, without the cores' correlation, at the one k-point (½, ½, 0).", "known_error": "It missed 19 measured barriers in covalent semiconductors by 0.11 eV on average (at worst 0.78 too low). Another k-point moved its change by up to 0.24 eV in a test with a small gap, and by 0.03 or less in four others.", "barrier_eV": 0.43, "each_run_with_its_scf": ["21.3 minutes on 32 vCPUs, with 20 GiB", "22.5 minutes on 32 vCPUs, with 20 GiB"]}, {"method": "RPA+ on HSE06's orbitals", "program": "dft", "how": "HSE06's value, plus the change from HSE06 to exact exchange with random-phase correlation and a local short-range correction, evaluated once on HSE06's orbitals. That is for the whole cell of 64 sites at 500 eV, without the cores' correlation, at the one k-point (½, ½, 0).", "known_error": "It missed 20 measured barriers in covalent semiconductors by 0.11 eV on average (at worst 0.77 too low). Other k-points moved its change by up to 0.05 eV in five hops in Si and Ge.", "barrier_eV": 0.44, "each_run_with_its_scf": ["26.2 minutes on 32 vCPUs, with 28 GiB", "23.0 minutes on 32 vCPUs, with 28 GiB"]}, {"method": "CCSD(T) embedded in RPA+", "program": "dft", "how": "The value in RPA+ on HSE06's orbitals, plus the change when coupled cluster with singles, doubles and perturbative triples replaces it for 80 electrons on and around 1 Ag, 4 P and 3 In, in the same cell and at the same k-point. It keeps about 8 to 11 virtual natural orbitals for each occupied one, with an MP2 correction for more. The rest of the crystal stays in RPA+.", "known_error": "It missed 20 measured barriers in covalent semiconductors by 0.11 eV on average (at worst 0.73 too low). A larger region or more virtual orbitals moved it by up to 0.03 eV in five simple closed-shell hops.", "doubts": ["Some of these results are doubtful; see the notes after them."], "barrier_eV": 0.49, "each_run_with_its_scf_and_rpa": ["125.5 minutes on 60 vCPUs, with 56 GiB", "105.2 minutes on 60 vCPUs, with 56 GiB"], "notes_on_the_results": {"doubts": ["The region's orbitals weren't clearly set apart from the rest in both structures, so the two regions may not be alike."]}}], "warnings_in_those_runs": {"correlation_precision": "With these settings, the correlated method runs partly below double precision."}, "structures": {"about": "r²SCAN's places in the smaller cell, in Å, of the atoms near the change, at the minimum and then at the saddle, where like atoms are paired by nearness. The saddle needn't lie beside the minimum, so the arrows needn't show a single hop, and an atom's periodic image may be nearer to the guest than the place that is shown. A star marks CCSD(T)'s region.", "unit_cell_ang": [[5.907, 0.0, 0.0], [0.0, 5.907, 0.0], [0.0, 0.0, 5.907]], "supercell_ang": [[0.0, 0.0, 11.814], [11.814, 0.0, 0.0], [0.0, 11.814, 0.0]], "atoms": ["Ag* 0.00 0.00 0.00 → -1.17 -1.17 -1.17", "P* -1.50 -1.51 1.51 → -1.48 -1.49 1.48", "P* -1.50 1.51 -1.51 → -1.48 1.48 -1.49", "P* 1.52 -1.50 -1.51 → 1.48 -1.49 -1.49", "P* 1.51 1.51 1.51 → 1.48 1.48 1.47", "In* -3.03 0.01 0.00 → -3.15 0.13 0.13", "In* 0.01 0.01 -3.04 → 0.14 0.13 -3.15", "In* 0.01 -3.04 0.00 → 0.14 -3.15 0.13", "In 0.01 0.00 3.04 → 0.01 0.00 2.94", "In 0.01 3.05 0.00 → 0.01 2.95 0.00", "In 3.05 0.00 0.00 → 2.95 0.00 0.00", "In -2.95 -2.96 -2.96 → -2.93 -2.94 -2.94", "P -4.44 -1.49 -1.49 → -4.44 -1.45 -1.45", "P -1.48 -1.49 -4.44 → -1.44 -1.45 -4.45", "P -1.48 -4.44 -1.49 → -1.44 -4.44 -1.45"]}, "run_times": ["r²SCAN single point, in the DFT code, 2 runs (65 atoms): 21 to 28 s each on 16 vCPUs (AMD EPYC).", "HSE06 single point, in the DFT code, 2 runs (65 atoms): 132 to 134 s each on 16 vCPUs (AMD EPYC).", "RPA+ single point on r²SCAN's orbitals, in the DFT code, 2 runs (65 atoms): 1,280 to 1,354 s each on 32 vCPUs (AMD EPYC).", "RPA+ single point on HSE06's orbitals, in the DFT code, 2 runs (65 atoms): 1,383 to 1,575 s each on 32 vCPUs (AMD EPYC).", "CCSD(T) within RPA+ single point on HSE06's orbitals, in the DFT code, 2 runs (65 atoms): 6,312 to 7,535 s each on 60 vCPUs (Intel Xeon)."]}